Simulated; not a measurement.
{"material": "Fm-3m LaS(100) on Pn-3m Cu₂O(110)", "family": "metals on semiconductors and insulators", "design": {"substrate": "Cu2O", "film": "LaS", "fit": 1}, "method": "One abrupt interface between two stoichiometric slabs in vacuum, at 0 K, with the film strained to the substrate. Indices are on the axes of each space group's standard setting. Each crystal was relaxed beforehand in r²SCAN+rVV10 in VASP. The learned potential PET-MAD ranked its faces and endings, and with D3 chose the arrangement, and but for magnetic metals and some other magnets set the film's thinning and inner displacements and each slab's far face, which DFT holds as they are. r²SCAN+rVV10 in our DFT code (PAW, 480 eV, dipole correction) relaxed up to 6 Å on each side of the interface, and the same atoms of each slab alone, for up to three pairs of endings. The values are those of the pair with the highest work of separation less the cost of its two cuts, which is the potential's less what the bare slabs gain in DFT. That pair's bare substrate is then looked up in a table, made once beforehand, of the slabs that this library's calculations relaxed for the same cut of that face. The lowest in the same cell and on the same k-mesh is taken, unless one on another mesh, or in a smaller cell that tiles this one, is clearly lower. Any with more paired anions is passed over. The table's slab is run as it stands, in this cell and on this k-mesh, and here it's 0.12 J/m² lower than the search's own. So the work of separation, the substrate's bare levels and the dipole are that slab's. The bare film is the search's own, and may not be its lowest. The field that carries the joined cell's band edges to the interface is still fitted with the search's own slab. Band edges are those of the unstrained bulk crystals in HSE06, plus any spin–orbit shift, lined up by the atoms' potentials in each slab's middle, and followed to the interface along any field there. The spin–orbit shifts of Cu₂O are from r²SCAN in VASP.", "check_against_measurements": {"summary": "The barriers were compared with published measurements on 249 pairs, whatever face was measured and with a pair's two barriers related by its measured gap, and were 0.45 eV off for electrons and 0.53 for holes (root mean square), with the largest misses on wide gaps. Their differences between two substrates under one metal beat predicting none, though for electrons only narrowly without the gaps of over 5 eV, but those between two metals on one substrate didn't: they were 0.44 eV off against 0.38, though 70% of those measured at 0.2 eV or more had the right sign. The works were compared with those of 62 pairs, mostly from liquid drops on ceramics or glass and then raised by 28% (the median by which the solid metals' calculated surface energies exceed their liquids' measured surface tensions), and were 0.76 J/m² too high on average, most of all on nitrides, SiC and diamond, and their differences were worse than predicting none (1.04 against 0.54 J/m²). The dipole is unchecked. Where two metals' barriers were calculated to differ by 0.65 eV or more, the measured difference was typically a third of that, so a ranking of metals is the calculation's, and may not hold in real contacts. The 25 electron barriers that were calculated at 0.6 eV or less, with 1.5 eV or more for holes, were 0.5 eV too low on average. About a fifth of the library was added after this comparison: most of its magnets, ordered alloys and semimetals, every crystal of over 24 atoms, and those with Pr, Nd or a noble gas. Eleven electron barriers with those metals, seven of them Cr's, were then 0.77 eV off, or 0.43 without Cr on BN, which was 2.2 eV too low. Three more were stopped unfinished.", "properties": {"electron barrier": {"bar": "missed, with an error in a change of substrate of 0.63 eV, against a bar of 0.40 and 1.31 for predicting no change", "least_change_taken_as_resolved": "0.65 eV"}, "hole barrier": {"bar": "missed, with an error in a change of substrate of 0.80 eV, against a bar of 0.40 and 1.71 for predicting no change", "least_change_taken_as_resolved": "0.8 eV"}}, "failed": {"a barrier's change between two metals on one substrate": "an error of 0.44 eV, against a bar of 0.40 and 0.38 for predicting no change", "work of separation": "an error in a change of 1.04 J/m², against a bar of 0.45 and 0.54 for predicting no change"}}, "known_limit": "Against measurements of liquid metals on crystals with a gap, this method's works of separation did worse than predicting no change. They are those of ideal, clean faces, and can be many times the measured ones, above all on diamond, SiC and nitrides.", "warnings": ["Nothing tests how far the two crystals would react in time, or whether this interface could be grown. Other faces, endings or oxygen contents can give very different values."], "caution": "Some of these results are doubtful; see the notes after them.", "substrate": {"formula": "Cu2O", "space_group": "Pn-3m", "lattice_lengths_A": [4.24, 4.24, 4.24], "face": "(110)", "cells_in_the_ending": 1, "outer_planes_before_relaxing": "Cu, Cu₂O₂ at 1.5 Å, Cu₂ at 3.0 Å (the cut goes through a plane of Cu₂, and leaves it partly filled, with Cu)", "on_the_relaxed_bare_face": "each element's outermost atom lies at a depth of 0.0 Å for O and 0.6 Å for Cu", "hse06_gap_eV": 1.95, "r2scan_rvv10_gap_without_spin_orbit_coupling_eV": 0.79, "spin_orbit_coupling_included": true, "bare_ionisation_energy_eV": null, "bare_electron_affinity_eV": null}, "film": {"formula": "LaS", "space_group": "Fm-3m", "lattice_lengths_A": [5.866, 5.866, 5.866], "face": "(100)", "cells_in_the_ending": 1, "outer_planes_before_relaxing": "LaS, LaS at 2.9 Å", "on_the_relaxed_bare_face": "each element's outermost atom lies at a depth of 0.0 Å for S and 0.3 Å for La", "note": "The lattice lengths are the unstrained crystal's, and the bare levels the strained film's.", "bare_work_function_eV": 2.03}, "fit": "3 cells of LaS(100) on 2 of Cu₂O(110), with [011] along [001], in 50.8 Å² and 120 atoms; the film is strained by +2.2% and −3.6% in the plane and +0.4% along its normal", "values": {"electron_barrier_eV": 0.36, "hole_barrier_eV": 1.6, "work_of_separation_J_per_m2": 1.6, "shortest_distance_across_A": 2.22, "interface_dipole_eV": null}, "standard_errors": {"electron_barrier_eV": 0.2, "hole_barrier_eV": 0.2, "interface_dipole_eV": null}, "definitions": {"electron_barrier_eV": "The substrate's conduction edge less the Fermi level.", "hole_barrier_eV": "The Fermi level less the substrate's valence edge.", "work_of_separation_J_per_m2": "The energy to part the interface into two relaxed slabs, with the film still strained.", "shortest_distance_across_A": "The shortest distance between an atom of the substrate and one of the film.", "interface_dipole_eV": "How far joining raises the film's levels against the substrate's, from where a common vacuum level puts them.", "standard_errors": "Rough allowances for tied endings, a field in a slab, charge in r²SCAN's bands or a semimetal's gap on the k-mesh. They aren't statistical, and leave out the method's own error."}, "search": ["the learned potential PET-MAD, with D3's dispersion, relaxed 32 placings, and has a work of separation of 1.91 J/m² for this one, against its own bare slabs", "Cu₂O ends, before relaxing and in one cell of its face, in Cu, Cu₂O₂ at 1.5 Å, Cu₂ at 3.0 Å (the cut goes through a plane of Cu₂, and leaves it partly filled, with Cu)", "LaS ends, before relaxing and in one cell of its face, in LaS, LaS at 2.9 Å"], "other_endings": [], "bonding": "shortest distance across 2.22 Å (S–Cu, the film's atom first); contacts within 1.17 times their covalent radii and 0.7 Å of both atoms' shortest: S–Cu 3.9 per nm² at 2.22–2.28 Å, La–O 5.9 per nm² at 2.43–2.48 Å, La–Cu 9.8 per nm² at 2.95–3.14 Å", "structure": {"cell_A": [[4.24, 0.0, 0.0], [0.0, 11.992, 0.0], [0.0, 0.0, 48.0]], "symbols": "Cu Cu Cu O O Cu Cu Cu Cu O O Cu Cu Cu Cu O O Cu Cu Cu Cu O O Cu Cu Cu Cu O O Cu Cu Cu Cu O O Cu Cu Cu Cu O O Cu Cu Cu Cu O O Cu Cu Cu Cu O O Cu Cu Cu Cu O O Cu Cu Cu Cu O O Cu Cu Cu Cu O O Cu Cu Cu Cu O O Cu Cu Cu Cu O O Cu Cu Cu Cu O O Cu Cu Cu Cu O O Cu La S La S La S La S La S La S La S La S La S La S La S La S", "substrate_atoms": 96, "positions_from_the_learned_potential_A": [[1.82, 3.0, 7.35], [3.36, 4.6, 8.17], [3.36, 1.41, 8.17], [0.05, 3.0, 8.01], [2.24, 0.0, 8.04], [1.14, 0.0, 9.48], [0.92, 3.0, 9.67], [3.24, 1.52, 11.03], [3.24, 4.49, 11.02], [0.05, 0.01, 10.98], [2.15, 3.0, 11.05], [1.06, 3.0, 12.51], [1.06, 0.0, 12.51], [3.18, 4.5, 14.0], [3.18, 1.5, 14.0], [0.0, 3.0, 14.0], [2.12, 0.0, 14.0], [1.06, 0.0, 15.5], [1.06, 3.0, 15.5], [3.18, 1.5, 17.0], [3.18, 4.5, 17.0], [0.0, 0.0, 17.0], [2.12, 3.0, 17.0], [1.06, 3.0, 18.5], [1.06, 0.0, 18.5], [3.18, 4.5, 20.0], [3.18, 1.5, 20.0], [0.0, 3.0, 20.0], [2.12, 0.0, 20.0], [1.06, 0.0, 21.5], [1.06, 3.0, 21.5], [3.18, 1.5, 23.0], [3.18, 4.5, 23.0], [0.0, 0.0, 23.0], [2.12, 3.0, 23.0], [1.06, 3.0, 24.5], [1.06, 0.0, 24.5], [3.01, 4.61, 26.01], [3.29, 1.59, 25.8], [4.19, 3.18, 25.96], [2.42, 11.96, 25.73], [1.14, 0.01, 27.04], [0.85, 2.99, 27.58], [2.9, 1.42, 28.45], [2.77, 4.43, 28.5], [4.08, 0.01, 28.31], [1.85, 2.77, 29.23], [0.64, 4.34, 29.7], [1.82, 9.0, 7.35], [3.36, 10.59, 8.17], [3.36, 7.41, 8.17], [0.05, 9.0, 8.01], [2.24, 6.0, 8.04], [1.14, 6.0, 9.48], [0.92, 8.99, 9.67], [3.24, 7.51, 11.03], [3.24, 10.48, 11.02], [0.05, 6.0, 10.98], [2.15, 9.0, 11.05], [1.06, 8.99, 12.51], [1.06, 6.0, 12.51], [3.18, 10.49, 14.0], [3.18, 7.49, 14.0], [0.0, 8.99, 14.0], [2.12, 6.0, 14.0], [1.06, 6.0, 15.5], [1.06, 8.99, 15.5], [3.18, 7.49, 17.0], [3.18, 10.49, 17.0], [0.0, 6.0, 17.0], [2.12, 8.99, 17.0], [1.06, 8.99, 18.5], [1.06, 6.0, 18.5], [3.18, 10.49, 20.0], [3.18, 7.49, 20.0], [0.0, 8.99, 20.0], [2.12, 6.0, 20.0], [1.06, 6.0, 21.5], [1.06, 8.99, 21.5], [3.18, 7.49, 23.0], [3.18, 10.49, 23.0], [0.0, 6.0, 23.0], [2.12, 8.99, 23.0], [1.06, 8.99, 24.5], [1.06, 6.0, 24.5], [3.37, 10.39, 25.83], [3.08, 7.44, 26.13], [0.07, 8.82, 26.05], [1.86, 6.05, 26.17], [0.7, 6.02, 27.69], [0.99, 8.89, 27.68], [3.07, 7.68, 28.73], [2.93, 10.58, 28.49], [3.76, 5.99, 29.26], [2.01, 9.14, 29.25], [1.18, 0.03, 29.69], [0.42, 8.03, 40.4], [2.54, 10.03, 40.65], [2.55, 10.03, 37.59], [0.43, 8.03, 37.58], [0.43, 8.03, 34.72], [2.54, 10.03, 34.54], [2.51, 9.98, 31.42], [0.43, 8.01, 31.83], [0.42, 4.03, 40.4], [2.54, 6.03, 40.65], [2.55, 6.03, 37.59], [0.43, 4.03, 37.58], [0.43, 4.04, 34.74], [2.55, 6.04, 34.53], [2.61, 6.07, 31.37], [0.4, 4.05, 31.89], [0.42, 0.04, 40.4], [2.54, 2.04, 40.65], [2.55, 2.03, 37.59], [0.43, 0.04, 37.58], [0.43, 0.04, 34.7], [2.54, 2.04, 34.55], [2.51, 2.06, 31.45], [0.37, 0.03, 31.78]], "relaxed_positions_A": [[1.82, 3.0, 7.35], [3.36, 4.6, 8.17], [3.36, 1.41, 8.17], [0.05, 3.0, 8.01], [2.24, 0.0, 8.04], [1.14, 0.0, 9.48], [0.92, 3.0, 9.67], [3.24, 1.52, 11.03], [3.24, 4.49, 11.02], [0.05, 0.01, 10.98], [2.15, 3.0, 11.05], [1.06, 3.0, 12.51], [1.06, 0.0, 12.51], [3.18, 4.5, 14.0], [3.18, 1.5, 14.0], [0.0, 3.0, 14.0], [2.12, 0.0, 14.0], [1.06, 0.0, 15.5], [1.06, 3.0, 15.5], [3.18, 1.5, 17.0], [3.18, 4.5, 17.0], [0.0, 0.0, 17.0], [2.12, 3.0, 17.0], [1.06, 3.0, 18.5], [1.06, 0.0, 18.5], [3.18, 4.5, 20.0], [3.18, 1.5, 20.0], [0.0, 3.0, 20.0], [2.12, 0.0, 20.0], [1.06, 0.0, 21.5], [1.06, 3.0, 21.5], [3.18, 1.5, 23.0], [3.18, 4.5, 23.0], [0.0, 0.0, 23.0], [2.12, 3.0, 23.0], [1.06, 3.0, 24.5], [1.06, 0.0, 24.5], [3.01, 4.6, 26.01], [3.33, 1.59, 25.79], [4.22, 3.18, 25.97], [2.48, 11.95, 25.66], [1.26, -0.01, 27.02], [0.86, 3.01, 27.62], [2.98, 1.39, 28.52], [2.73, 4.45, 28.53], [4.2, 0.03, 28.27], [1.91, 2.74, 29.21], [0.62, 4.34, 29.73], [1.82, 9.0, 7.35], [3.36, 10.59, 8.17], [3.36, 7.41, 8.17], [0.05, 9.0, 8.01], [2.24, 6.0, 8.04], [1.14, 6.0, 9.48], [0.92, 8.99, 9.67], [3.24, 7.51, 11.03], [3.24, 10.48, 11.02], [0.05, 6.0, 10.98], [2.15, 9.0, 11.05], [1.06, 8.99, 12.51], [1.06, 6.0, 12.51], [3.18, 10.49, 14.0], [3.18, 7.49, 14.0], [0.0, 8.99, 14.0], [2.12, 6.0, 14.0], [1.06, 6.0, 15.5], [1.06, 8.99, 15.5], [3.18, 7.49, 17.0], [3.18, 10.49, 17.0], [0.0, 6.0, 17.0], [2.12, 8.99, 17.0], [1.06, 8.99, 18.5], [1.06, 6.0, 18.5], [3.18, 10.49, 20.0], [3.18, 7.49, 20.0], [0.0, 8.99, 20.0], [2.12, 6.0, 20.0], [1.06, 6.0, 21.5], [1.06, 8.99, 21.5], [3.18, 7.49, 23.0], [3.18, 10.49, 23.0], [0.0, 6.0, 23.0], [2.12, 8.99, 23.0], [1.06, 8.99, 24.5], [1.06, 6.0, 24.5], [3.39, 10.37, 25.84], [3.08, 7.43, 26.12], [0.08, 8.8, 26.06], [1.86, 6.04, 26.17], [0.71, 6.0, 27.72], [0.98, 8.94, 27.69], [3.02, 7.69, 28.8], [3.02, 10.62, 28.52], [3.71, 6.01, 29.25], [2.03, 9.2, 29.21], [1.23, 0.04, 29.74], [0.37, 8.03, 40.41], [2.49, 10.03, 40.66], [2.49, 10.03, 37.6], [0.37, 8.03, 37.6], [0.4, 8.03, 34.76], [2.52, 10.02, 34.56], [2.48, 9.99, 31.47], [0.41, 8.02, 31.85], [0.37, 4.03, 40.41], [2.49, 6.03, 40.66], [2.49, 6.03, 37.6], [0.37, 4.03, 37.6], [0.4, 4.04, 34.79], [2.52, 6.04, 34.54], [2.6, 6.07, 31.46], [0.39, 4.04, 31.92], [0.37, 0.04, 40.41], [2.49, 2.04, 40.66], [2.49, 2.03, 37.6], [0.37, 0.04, 37.6], [0.4, 0.04, 34.73], [2.51, 2.04, 34.57], [2.48, 2.04, 31.52], [0.32, 0.03, 31.83]], "largest_force_eV_per_A": 0.039}, "notes_on_the_results": {"warnings": ["Alone, the slab of Cu₂O has states deep in its gap, as a face that isn't fully reconstructed does. Its bare levels, the dipole and the work may therefore be far from a real surface's, and so may the line-up where the crystals hardly bond.", "The Fermi level has reached r²SCAN's own conduction band, whose carriers hold it back, so the barriers are less sure. The edges are read just behind the relaxed atoms.", "The joined cell has rearranged, moving an atom of Cu in Cu₂O by 1.9 Å, and another search could end elsewhere.", "Alone, the slab of Cu₂O has rearranged, moving an atom of Cu by 2.1 Å. Its bare levels are that slab's, and the work is measured against it.", "The method joins the film to the table's slab again only where under 0.5 J/m² of work is left, so this joined cell is the search's own, and may not be the lowest. A lower one would have a higher work, and could have another line-up and dipole.", "The comparison with measurements had each search's own bare slabs and joined cell, so it doesn't test a work that is found this way."], "why_null": "Values of bare_ionisation_energy_eV, bare_electron_affinity_eV and interface_dipole_eV that aren't known to be sound are left out."}, "run_times": ["structure search with the learned potential PET-MAD and D3 (120 atoms): 182 s on 16 vCPUs (Intel Xeon).", "r²SCAN+rVV10 potentials and edges of a bulk crystal in our DFT code (6 atoms): 6 s on 16 vCPUs (AMD EPYC).", "HSE06 band edges of a bulk crystal in our DFT code (6 atoms): 9 s on 16 vCPUs (AMD EPYC).", "r²SCAN+rVV10 relaxation of a slab in our DFT code, 3 runs (24 to 120 atoms): 22 to 569 s each on 16 vCPUs (AMD EPYC).", "r²SCAN+rVV10 single point of a slab in our DFT code, 3 runs (24 to 120 atoms): 24 to 413 s each on 16 vCPUs (AMD EPYC).", "r²SCAN+rVV10 single point of the table's slab in our DFT code (96 atoms): 267 s on 16 vCPUs (AMD EPYC).", "HSE06 band edges of Cu₂O, at listed points and over the zone, in our DFT code (6 atoms): 9 s on 16 vCPUs (AMD EPYC)."]}